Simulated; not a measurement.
{"capacitor": "A film of wurtzite AlN (0001), 8 cation planes thick, at the polar bulk's lattice, between W(110) electrodes, polarised upwards, with one N moved from the film's outermost layer into the electrode at the top face", "model": "It's a periodic stack at 0 K, which starts as one domain with abrupt, coherent interfaces, though the search may move their outermost anions. One slab of the electrode joins the film's top to the next image's bottom, which shorts the capacitor. The cell's area is 41.6 Å², each plane has 5 of the film's cations, and the electrodes are strained onto it. Unless a change is named, the film starts stoichiometric, in whole bilayers. Polarisation is counted from the flat, layered form's, so it points to the metal-polar face.", "method": "Plane-wave PAW DFT in VASP 6.6.1 at 520 eV, with 4 irreducible k-points, Gaussian smearing of 0.15 eV and no spin. For each face the learned potential PET-MAD proposed structures, from a basin-hopping search of the registry and the outermost atoms' places, at one orientation of the electrode. Where it found several low ones, they were ranked by three DFT steps each, in a film of 6 cation planes whose middle was held as in the bulk. The whole stack's atoms and its third cell vector were then relaxed in r²SCAN+rVV10, with PET-MAD proposing the steps. Every other method is a single point on that structure. In that relaxed stack PET-MAD tried 5 anions to take and 24 places for the atom. After three DFT steps its best starts had 0.00 eV and 0.08 eV over the one that was relaxed in r²SCAN+rVV10, as a neutral cell. The defect repeats every 42 Å² (2.4×10¹⁴ cm⁻²), with its nearest image 5.4 Å away. A defect can trade electrons with the electrodes, and a charged one is then a sheet of charge, which can cost more than a dilute one would. No atom enters or leaves the cell. Where atoms took each other's sites, the defect is given where it ended. The emptied site is carried with the cation planes beside it. The bands' shifts are those of the electrostatic potential at the cations. A barrier is the distance from the Fermi level to the film's band edge, extrapolated to its outermost cations along the straight line of the electrostatic potential at its middle's atoms, whose slope is the field. In a polar (001) fluorite that line is fitted with a tail from each face, which falls to 31% a plane, so its field is the one that the middle would have without the faces' distortions. r²SCAN+rVV10's edges are those of a crystal that repeats the film's middle, on a Γ-centred mesh and without spin–orbit coupling. A layer's offset is null where it lacks a fifth or more of the bulk's anions.", "known_errors": "These energies have no measured values to be checked against. Faces of nearly the same energy can have very different barriers, and the search can miss a lower one. Between HfO₂, Hf₀.₅Zr₀.₅O₂ and ZrO₂ on one electrode, beyond the usual shift between those films, 30% of the barriers differed by over 0.25 eV (14% of their mean), and the worst by 2.5 eV, which can reverse the change on switching. So such a difference may come from the face that was found, and not from the film or electrode.", "numerical_checks": "The relaxation took 7 DFT points, and left a largest force of 0.028 eV/Å. A single point with spin ended with no moment over 0.05 µB.", "the_film's_bulk": {"lattice": "stress-free", "atoms_in_its_cell": 4, "that_cell's_r²SCAN+rVV10_edges_A": [3.101, 3.101, 4.968], "angles_deg": [90.0, 90.0, 120.0], "gaps_eV": {"r²SCAN+rVV10": 4.93, "PBEsol": 4.22, "LDA": 4.32, "RPBE": 4.34, "TASK": 6.01, "HSE06": 5.67}, "the_polar_phase's_r²SCAN+rVV10_polarisation_across_the_film_uC_per_cm2": 135.2, "its_PBEsol_optical_permittivity": 4.7}, "the_electrodes": {"crystal": "bcc W", "face": "W(110)", "r²SCAN+rVV10_bulk_a_b_c_A": [3.153, 3.153, 3.153], "principal_strains_to_fit_the_film_percent": [0.4, -1.7], "atomic_planes": 5, "atoms_in_its_first_plane": {"W": 6}}, "energy_to_make_it_eV": {"r²SCAN+rVV10": 3.47, "PBEsol": 2.85, "LDA": 2.8, "RPBE": 3.18, "the_methods_agree_in_sign": "yes", "PBEsol_on_a_finer_k-mesh": 2.74}, "without_the_defect": {"outcome": "It stays polar, with 102% of the bulk's polarisation across its middle.", "r²SCAN+rVV10_barriers_at_the_bottom_and_top_eV": {"for_electrons": [2.1, 2.96], "for_holes": [2.85, 1.99]}, "r²SCAN+rVV10_upward_field_MV_per_cm": 4.9}, "r²SCAN+rVV10_surroundings": {"the_emptied_site": {"height_above_the_bottom_cation_plane_A": 16.92, "its_nearest_atoms_before_A": "Al 1.90; Al 1.90; Al 1.90; Al 1.91", "and_after_A": "Al 2.08; Al 2.14; Al 2.16; Al 2.29; W 2.63"}, "the_moved_or_added_atom": {"height_above_the_bottom_cation_plane_A": 21.03, "its_nearest_atoms_A": "W 1.99; W 2.04; W 2.13; W 2.14; W 2.20; W 2.24", "Bader_charge_e": -1.45, "depth_past_the_electrode's_first_plane_of_metal_A": 0.97}, "electrons_that_the_electrode's_own_atoms_gain_at_the_bottom_and_top_by_Bader": [0.01, -0.44], "cation_planes_from_the_bottom": {"height_A": [0.0, 2.48, 4.96, 7.44, 9.93, 12.41, 14.88, 17.61], "cations'_offset_above_their_layer's_anions_A": [0.58, 0.58, 0.58, 0.58, 0.59, 0.59, 0.58, null], "that_offset_in_the_bulk_A": [0.59, 0.59, 0.59, 0.59, 0.59, 0.59, 0.59, 0.59], "states_at_the_Fermi_level_per_eV_and_cation": [0.012, 0.001, 0.00011, 2.2e-05, 6e-05, 0.00078, 0.0042, 0.032], "cations'_mean_Bader_charge_e": [2.39, 2.4, 2.4, 2.4, 2.4, 2.4, 2.37, 1.98], "that_offset_without_the_defect_A": [0.6, 0.6, 0.6, 0.6, 0.6, 0.6, 0.6, 0.64], "the_defect's_shift_of_the_bands_against_the_Fermi_level_eV": [-0.05, -0.19, -0.33, -0.48, -0.63, -0.77, -0.77, -0.32]}}, "r²SCAN+rVV10_structure": {"formula": "N40Al40W30", "cell_A": [[0.0, 5.371, 0.0], [-7.752, 2.685, 0.0], [4.112, -0.96, 31.708]], "only_these_atoms_are_printed": "those within 4.5 Å of the defect", "the_emptied_site_x_y_z_A": [-7.73, 8.03, 16.92], "atoms_x_y_z_A": "N -1.53 0.86 14.29; N -3.07 3.55 14.30; N -4.62 6.24 14.31; N -6.16 3.56 14.32; N -7.71 6.22 14.32; Al -7.72 8.02 14.62; Al -4.61 2.65 14.94; Al -1.53 2.65 14.94; Al -3.08 5.33 14.94; Al -6.15 5.35 14.97; N -1.52 2.62 16.78; N -3.07 5.33 16.79; N -4.63 2.67 16.80; N -6.15 5.34 16.84; Al -3.06 3.54 17.51; Al -4.56 6.28 17.54; Al -7.74 6.01 17.62; Al -6.03 3.62 17.64; Al -1.73 0.95 17.72; W -0.09 5.23 19.54; W -2.99 1.46 20.11; W -5.41 5.85 20.15; W -0.31 2.34 20.16; W -5.45 3.19 20.19; W -2.87 4.12 20.20; N -0.90 4.20 21.03; W -6.84 6.75 22.35; W -6.79 4.06 22.36; W -1.62 5.80 22.37; W -4.23 4.94 22.41; W -4.24 2.23 22.42; W -1.70 3.02 22.50; W -0.36 4.91 24.61; W -0.36 2.21 24.65; W -2.96 4.02 24.67"}, "run_times": ["r²SCAN+rVV10 relaxation of the film's bulk crystal in VASP (4 atoms): 126 s on 32 vCPUs (AMD EPYC).", "r²SCAN+rVV10, PBEsol, LDA, RPBE, TASK band edges of the film's bulk crystal in VASP (4 atoms): 22 s on 32 vCPUs (AMD EPYC).", "HSE06 band edges of the film's bulk crystal in VASP (4 atoms): 49 s on 32 vCPUs (AMD EPYC).", "r²SCAN+rVV10 Berry phases and PBEsol optical permittivity of the film's bulk crystal in VASP (4 atoms): 206 s on 32 vCPUs (Intel Xeon).", "r²SCAN+rVV10 relaxation of an electrode's bulk crystal in VASP (2 atoms): 181 s on 16 vCPUs (AMD EPYC).", "search for an interface's structure with the learned potential PET-MAD, 2 runs (70 atoms): 267 to 403 s each on 32 vCPUs (AMD EPYC).", "first relaxation of a capacitor with the learned potential PET-MAD, 3 runs (90 to 110 atoms): 15 to 25 s each on 8 vCPUs (AMD EPYC, Intel Xeon).", "r²SCAN+rVV10 relaxation of a capacitor in VASP, with steps from PET-MAD, 6 runs (90 to 110 atoms): 785 to 2,093 s each on 32 vCPUs (AMD EPYC, Intel Xeon).", "search for a defect's site with the learned potential PET-MAD, 2 runs (110 atoms): 213 to 215 s each on 32 vCPUs (AMD EPYC, Intel Xeon).", "r²SCAN+rVV10 single point of a capacitor in VASP, with Bader charges by critic2, 2 runs (110 atoms): 270 to 388 s each on 32 vCPUs (AMD EPYC, Intel Xeon).", "PBEsol, LDA, RPBE single points of a capacitor in VASP, 2 runs (110 atoms): 324 to 363 s each on 32 vCPUs (AMD EPYC).", "PBEsol single point of a capacitor in VASP, 2 runs (110 atoms): 301 to 440 s each on 32 vCPUs (AMD EPYC).", "r²SCAN+rVV10 single point of a capacitor with spin in VASP, 2 runs (110 atoms): 674 to 1,011 s each on 32 vCPUs (AMD EPYC).", "TASK single point of a capacitor in VASP (110 atoms): 414 s on 32 vCPUs (AMD EPYC).", "r²SCAN+rVV10 band edges and Berry phase of a crystal that repeats the film's middle in VASP (4 atoms): 57 s on 32 vCPUs (AMD EPYC)."]}